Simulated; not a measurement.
{"material": "amorphous Ge₂₇Si₈Se₄₇.₅Te₁₇.₆", "family": "chalcogenide glasses", "design": {"Ge": 27, "As": 0, "Sb": 0, "Si": 8, "Ga": 0, "chalcogens": {"Se": 73, "Te": 27}}, "nominal_atomic_percent": {"Ge": 27, "Si": 8, "Se": 47.45, "Te": 17.55}, "method": "One small cell of this glass, which a learned potential quenched from the melt. r²SCAN-D3 in the DFT code relaxed the atoms without spin, in a cell whose volume the potential had set, and HSE06 was run on the result. A gap lies between a cell's highest filled and lowest empty levels at Γ. The gap without tail states leaves about four orbitals per hundred atoms out of each band. The formation energy is from the elements' crystals, with no correction. The quench is many orders of magnitude faster than any real melt's, and the glass has no hydrogen or pores, so a deposited film may be denser or lighter. This composition may crystallise or unmix when it is really melted. In tests r²SCAN-D3 lowered the potential's resting cells by 20 to 75 meV/atom, so the potential's structures are approximate.", "check_against_measurements": "None of these values has been checked against measurements.", "atoms_in_the_cell": {"Ge": 22, "Se": 38, "Si": 6, "Te": 14}, "shows_crystalline_order": false, "formation_energy_ev_per_atom": -0.157, "r2scan_gap_ev": 0.388, "r2scan_gap_without_tail_states_ev": 1.252, "hse06_gap_ev": 0.629, "hse06_gap_without_tail_states_ev": 1.719, "relaxation": {"converged": true, "steps": 8, "energy_change_ev": -1.192, "largest_force_left_ev_per_angstrom": 0.042}, "structure_from_the_learned_potential": {"cubic_cell_side_angstrom": 13.679, "positions_angstrom": {"Ge": [[5.074, 8.781, 3.356], [9.774, 1.925, 3.624], [10.757, 11.168, 10.482], [3.065, 7.193, 0.26], [11.88, 6.758, 6.247], [5.409, 11.694, 2.286], [13.35, 0.498, 4.459], [8.566, 4.835, 6.462], [2.6, 3.846, 12.277], [7.5, 2.054, 10.938], [11.4, 6.29, 11.262], [10.077, 8.827, 0.048], [8.986, 8.183, 6.477], [13.456, 2.391, 9.666], [0.621, 10.769, 9.676], [4.106, 0.618, 0.47], [6.679, 1.053, 7.204], [3.071, 9.61, 11.094], [10.216, 13.227, 9.006], [0.155, 1.766, 6.615], [6.26, 0.014, 3.449], [7.578, 2.327, 0.903]], "Se": [[5.158, 4.485, 5.021], [7.016, 9.954, 2.659], [10.027, 11.989, 6.907], [2.75, 11.762, 10.143], [2.129, 6.663, 4.292], [10.199, 6.12, 7.782], [11.314, 8.974, 5.466], [12.694, 11.866, 4.27], [1.708, 3.359, 5.668], [12.117, 7.982, 12.949], [5.115, 1.929, 2.318], [4.774, 2.252, 8.111], [0.957, 6.177, 0.779], [12.105, 1.957, 3.019], [3.465, 10.524, 3.115], [5.145, 8.285, 5.702], [5.67, 13.181, 5.699], [12.091, 2.914, 7.788], [10.927, 4.382, 13.156], [8.715, 7.05, 0.965], [9.084, 1.034, 12.713], [8.807, 3.76, 2.49], [1.233, 0.879, 8.599], [1.293, 8.498, 9.939], [7.0, 4.218, 12.981], [0.226, 6.609, 7.41], [9.482, 3.138, 9.849], [1.943, 0.534, 3.582], [10.418, 9.947, 2.13], [13.668, 11.222, 7.402], [8.948, 6.724, 11.063], [12.329, 5.291, 4.469], [5.398, 12.342, 13.67], [3.488, 5.811, 7.819], [12.908, 11.498, 11.474], [11.024, 9.143, 9.164], [7.009, 5.183, 8.257], [12.388, 1.345, 11.525]], "Si": [[0.674, 5.382, 5.519], [5.155, 4.331, 7.304], [3.948, 6.344, 5.642], [8.864, 5.541, 12.955], [11.557, 10.375, 7.338], [10.493, 2.569, 11.761]], "Te": [[0.781, 4.594, 10.549], [8.964, 2.197, 6.21], [1.753, 3.792, 1.069], [2.414, 9.681, 13.609], [12.422, 11.493, 1.757], [1.649, 13.589, 1.172], [8.422, 6.499, 4.496], [4.017, 1.728, 11.771], [4.042, 6.118, 11.748], [4.953, 6.612, 1.954], [8.787, 13.345, 2.815], [5.392, 8.597, 10.873], [7.49, 13.312, 9.335], [8.892, 10.584, 12.234]]}}, "structure_relaxed_by_dft": {"cubic_cell_side_angstrom": 13.679, "positions_angstrom": {"Ge": [[5.058, 8.75, 3.46], [9.632, 1.842, 3.568], [10.593, 11.258, 10.469], [3.051, 7.188, 0.259], [11.871, 6.726, 6.193], [5.405, 11.621, 2.387], [13.329, 0.362, 4.435], [8.505, 4.902, 6.468], [2.696, 3.893, 12.429], [7.568, 2.34, 10.88], [11.541, 6.526, 11.132], [10.167, 8.948, 0.055], [8.834, 8.145, 6.603], [13.548, 2.397, 9.589], [0.52, 10.684, 9.811], [4.111, 0.594, 0.563], [6.652, 0.991, 7.244], [3.033, 9.604, 11.167], [10.158, 13.285, 8.894], [0.143, 1.689, 6.565], [6.147, 13.654, 3.503], [7.575, 2.287, 0.706]], "Se": [[5.212, 4.433, 5.003], [7.038, 9.971, 2.861], [9.964, 11.91, 6.813], [2.561, 11.793, 10.316], [2.154, 6.492, 4.223], [10.16, 6.136, 7.77], [11.136, 8.937, 5.547], [12.911, 11.684, 4.334], [1.654, 3.276, 5.566], [12.184, 8.156, 12.888], [4.911, 1.789, 2.534], [4.74, 2.21, 8.083], [0.984, 6.11, 0.698], [11.983, 1.894, 3.168], [3.497, 10.546, 3.306], [5.093, 8.23, 5.78], [5.669, 13.109, 5.755], [12.066, 2.78, 7.706], [11.024, 4.588, 13.037], [8.775, 7.191, 0.914], [9.192, 1.207, 12.594], [8.945, 3.638, 2.273], [1.207, 0.749, 8.478], [1.246, 8.438, 10.059], [7.117, 4.359, 12.973], [0.166, 6.491, 7.39], [9.619, 3.329, 9.796], [1.84, 0.58, 3.506], [10.475, 10.037, 2.165], [13.615, 11.139, 7.506], [9.025, 6.899, 10.979], [12.318, 5.362, 4.352], [5.403, 12.327, 0.125], [3.506, 5.773, 7.801], [12.764, 11.56, 11.465], [10.905, 9.169, 9.211], [6.999, 5.13, 8.284], [12.499, 1.426, 11.506]], "Si": [[0.656, 5.293, 5.475], [5.14, 4.279, 7.265], [3.952, 6.281, 5.613], [8.936, 5.719, 12.866], [11.493, 10.367, 7.395], [10.648, 2.723, 11.675]], "Te": [[1.139, 4.465, 10.355], [8.941, 2.258, 6.232], [1.458, 3.58, 1.034], [2.403, 9.674, 0.013], [12.819, 11.087, 1.867], [1.571, 0.079, 1.006], [8.49, 6.436, 4.452], [4.13, 1.688, 11.929], [4.092, 6.273, 11.701], [5.012, 6.68, 1.924], [8.675, 13.253, 2.893], [5.404, 8.751, 10.879], [7.442, 13.34, 9.324], [8.876, 10.729, 12.314]]}}, "run_times": ["a learned potential's quench at 0.5 K/ps in LAMMPS, 4 melts to a run, 4 runs (399 to 400 atoms): 8,101 to 8,248 s each on 4 vCPUs (AMD EPYC).", "a learned potential's quench of 6 small cells in LAMMPS (80 atoms): 302 s on 4 vCPUs (AMD EPYC).", "r²SCAN-D3 relaxation, 6 runs (78 to 81 atoms): 128 to 347 s each on 16 vCPUs (AMD EPYC).", "r²SCAN-D3 single point, 6 runs (78 to 81 atoms): 11 to 19 s each on 16 vCPUs (AMD EPYC).", "HSE06 single point, 6 runs (78 to 81 atoms): 29 to 79 s each on 16 vCPUs (AMD EPYC, Intel Xeon)."]}